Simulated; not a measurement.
{"formula": "Cs2Rb4Be2O5", "space_group": "C2/m", "property": "effective masses", "method": {"name": "r²SCAN without spin–orbit coupling or phonons, as the bare bands' conductivity masses, averaged over each edge's carriers at 300 K", "program": "The DFT code and BoltzTraP2 26.3.1", "known_error": "We have no test on bands as narrow as its holes', whose masses depend strongly on the functional, and whose real carriers often hop as small polarons, while in our tests the electrons' masses of 12 semiconductors were 8% off HSE06's."}, "notes": ["A carrier's mass is the harmonic mean over directions.", "The distance to the next band is the least at one k-point, among the states within 0.1 eV of the edge.", "A density-of-states mass gives the effective density of states at 300 K, and can lie under the conductivity mass where a band isn't parabolic.", "The remaining notes are on the crystal's structure and ground state.", "The gap in r²SCAN is typically 20 to 30% too narrow, by our tests."], "structure": {"cell": {"a": 6.86, "b": 11.573, "c": 6.694, "beta": 97.2}, "sites": [["Cs", "4i", 0.3456, 0, 0.6982], ["Rb", "4g", 0, 0.2363, 0], ["Rb", "4h", 0, 0.2235, 0.5], ["Be", "4i", 0.1787, 0, 0.1782], ["O", "2a", 0, 0, 0], ["O", "8j", 0.2312, 0.3824, 0.7352]], "relaxed_in": "r²SCAN", "starting_structure": "a guess, made by putting other elements into another crystal's structure, and relaxing or resizing it with learned potentials"}, "values": {"electron_mass_mₑ": 0.4, "electron_masses_by_direction_mₑ": {"along b": 0.39, "at 9° from the normal to the bc plane": 0.4, "at 9° from c": 0.42}, "electron_density_of_states_mass_mₑ": 0.39, "effective_density_of_conduction_states_at_300_K_per_cm3": 6.2e+18, "conduction_bottom_at": "Γ", "distance_to_the_next_conduction_band_eV": 1.19, "hole_mass_mₑ": 14, "hole_masses_by_direction_mₑ": {"along b": 12, "at 12° from [101]": 13, "at 14° from [10−1]": 20}, "hole_density_of_states_mass_mₑ": 11, "effective_density_of_valence_states_at_300_K_per_cm3": 9e+20, "valence_top_at": "Γ", "distance_to_the_next_valence_band_eV": 0.01}, "ground_state": {"method": "r²SCAN", "program": "dft", "energy_above_hull_meV_per_atom": 4, "magnetic_order": "none"}, "run_times": {"this_property": ["r²SCAN single point with band energies, 5 runs (13 atoms, 36 k-points): from 5 s (bands at 107 k-points) to 19 s (bands at 320 k-points) on 16 vCPUs, summing to 54 s.", "BoltzTraP2, band interpolation and Boltzmann transport (13 atoms, 6 bands, 253 irreducible k-points): 6 s on 4 vCPUs (Intel Xeon).", "Together these used 15 vCPU-minutes."]}}